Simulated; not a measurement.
{"material": "Fm-3m Ir(100) on P-3m1 HfSe₂(0001)", "family": "metals on semiconductors and insulators", "design": {"substrate": "HfSe2", "film": "Ir", "fit": 1}, "method": "One abrupt interface between two stoichiometric slabs in vacuum, at 0 K, with the film strained to the substrate. Indices are on the axes of each space group's standard setting. Each crystal was relaxed beforehand in r²SCAN+rVV10 in VASP. The learned potential PET-MAD ranked its faces and endings, and with D3 chose the arrangement, and but for magnetic metals and some other magnets set the film's thinning and inner displacements and each slab's far face, which DFT holds as they are. r²SCAN+rVV10 in our DFT code (PAW, 480 eV, dipole correction) relaxed up to 6 Å on each side of the interface, and the same atoms of each slab alone, for up to three pairs of endings. The values are those of the pair with the highest work of separation less the cost of its two cuts, which is the potential's less what the bare slabs gain in DFT. Band edges are those of the unstrained bulk crystals in HSE06, plus any spin–orbit shift from r²SCAN in VASP, lined up by the atoms' potentials in each slab's middle, and followed to the interface along any field there.", "check_against_measurements": {"summary": "The barriers were compared with published measurements on 249 pairs, whatever face was measured and with a pair's two barriers related by its measured gap, and were 0.45 eV off for electrons and 0.53 for holes (root mean square), with the largest misses on wide gaps. Their differences between two substrates under one metal beat predicting none, though for electrons only narrowly without the gaps of over 5 eV, but those between two metals on one substrate didn't: they were 0.44 eV off against 0.38, though 70% of those measured at 0.2 eV or more had the right sign. The works were compared with those of 62 pairs, mostly from liquid drops on ceramics or glass and then raised by 28% (the median by which the solid metals' calculated surface energies exceed their liquids' measured surface tensions), and were 0.76 J/m² too high on average, most of all on nitrides, SiC and diamond, and their differences were worse than predicting none (1.04 against 0.54 J/m²). The dipole is unchecked. Where two metals' barriers were calculated to differ by 0.65 eV or more, the measured difference was typically a third of that, so a ranking of metals is the calculation's, and may not hold in real contacts. The 25 electron barriers that were calculated at 0.6 eV or less, with 1.5 eV or more for holes, were 0.5 eV too low on average. About a fifth of the library was added after this comparison: most of its magnets, ordered alloys and semimetals, every crystal of over 24 atoms, and those with Pr, Nd or a noble gas. Eleven electron barriers with those metals, seven of them Cr's, were then 0.77 eV off, or 0.43 without Cr on BN, which was 2.2 eV too low. Three more were stopped unfinished.", "properties": {"electron barrier": {"bar": "missed, with an error in a change of substrate of 0.63 eV, against a bar of 0.40 and 1.31 for predicting no change", "least_change_taken_as_resolved": "0.65 eV"}, "hole barrier": {"bar": "missed, with an error in a change of substrate of 0.80 eV, against a bar of 0.40 and 1.71 for predicting no change", "least_change_taken_as_resolved": "0.8 eV"}}, "failed": {"a barrier's change between two metals on one substrate": "an error of 0.44 eV, against a bar of 0.40 and 0.38 for predicting no change", "work of separation": "an error in a change of 1.04 J/m², against a bar of 0.45 and 0.54 for predicting no change"}}, "known_limit": "Against measurements of liquid metals on crystals with a gap, this method's works of separation did worse than predicting no change. They are those of ideal, clean faces, and can be many times the measured ones, above all on diamond, SiC and nitrides.", "warnings": ["Nothing tests how far the two crystals would react in time, or whether this interface could be grown. Other faces, endings or oxygen contents can give very different values."], "caution": "Some of these results are doubtful; see the notes after them.", "substrate": {"formula": "HfSe2", "space_group": "P-3m1", "lattice_lengths_A": [3.755, 3.755, 6.19], "face": "(0001)", "cells_in_the_ending": 1, "outer_planes_before_relaxing": "Se, Hf at 1.6 Å", "on_the_relaxed_bare_face": "each element's outermost atom lies at a depth of 0.0 Å for Se and 1.6 Å for Hf", "hse06_gap_eV": 1.0, "r2scan_rvv10_gap_without_spin_orbit_coupling_eV": 0.78, "spin_orbit_coupling_included": true, "bare_ionisation_energy_eV": 5.86, "bare_electron_affinity_eV": 4.87}, "film": {"formula": "Ir", "space_group": "Fm-3m", "lattice_lengths_A": [3.833, 3.833, 3.833], "face": "(100)", "cells_in_the_ending": 1, "outer_planes_before_relaxing": "Ir, Ir at 1.9 Å", "note": "The lattice lengths are the unstrained crystal's, and the bare levels the strained film's.", "bare_work_function_eV": 5.73}, "fit": "5 cells of Ir(100) on 3 of HfSe₂(0001), with [001] along [11-20], in 36.6 Å² and 71 atoms; the film is strained by +1.8% and −2.0% in the plane and +0.2% along its normal", "values": {"electron_barrier_eV": 0.28, "hole_barrier_eV": 0.72, "work_of_separation_J_per_m2": 1.41, "shortest_distance_across_A": 2.39, "interface_dipole_eV": 0.59}, "standard_errors": {}, "definitions": {"electron_barrier_eV": "The substrate's conduction edge less the Fermi level.", "hole_barrier_eV": "The Fermi level less the substrate's valence edge.", "work_of_separation_J_per_m2": "The energy to part the interface into two relaxed slabs, with the film still strained.", "shortest_distance_across_A": "The shortest distance between an atom of the substrate and one of the film.", "interface_dipole_eV": "How far joining raises the film's levels against the substrate's, from where a common vacuum level puts them."}, "search": ["the learned potential PET-MAD, with D3's dispersion, relaxed 32 placings, and has a work of separation of 1.26 J/m² for this one", "HfSe₂ ends, before relaxing and in one cell of its face, in Se, Hf at 1.6 Å"], "other_endings": [], "bonding": "shortest distance across 2.39 Å (Ir–Se, the film's atom first); contacts within 1.17 times their covalent radii and 0.7 Å of both atoms' shortest: Ir–Se 8.2 per nm² at 2.39–2.52 Å, Ir–Hf 5.5 per nm² at 2.70–3.33 Å", "structure": {"cell_A": [[3.755, 0.0, 0.0], [-1.877, 9.755, 0.0], [0.0, 0.0, 50.4]], "symbols": "Se Hf Se Se Hf Se Se Hf Se Se Hf Se Se Hf Se Se Hf Se Se Hf Se Se Hf Se Se Hf Se Se Hf Se Se Hf Se Se Hf Se Ir Ir Ir Ir Ir Ir Ir Ir Ir Ir Ir Ir Ir Ir Ir Ir Ir Ir Ir Ir Ir Ir Ir Ir Ir Ir Ir Ir Ir Ir Ir Ir Ir Ir Ir", "substrate_atoms": 36, "positions_from_the_learned_potential_A": [[1.87, 1.08, 7.49], [1.87, 9.75, 9.05], [-0.0, 2.17, 10.6], [1.88, 1.08, 13.7], [0.0, 0.0, 15.26], [-0.0, 2.17, 16.81], [1.88, 1.08, 19.89], [0.0, 0.0, 21.45], [-0.0, 2.17, 23.0], [1.86, 0.94, 26.24], [1.86, 9.72, 27.87], [-0.1, 2.3, 29.23], [-0.0, 4.33, 7.49], [1.87, 3.25, 9.05], [1.88, 5.42, 10.6], [-0.0, 4.34, 13.7], [1.88, 3.25, 15.26], [1.88, 5.42, 16.81], [-0.0, 4.34, 19.89], [1.88, 3.25, 21.45], [1.88, 5.42, 23.0], [-0.05, 4.3, 25.96], [1.83, 3.23, 27.49], [1.9, 5.4, 29.03], [1.87, 7.59, 7.49], [-0.0, 6.5, 9.05], [-0.0, 8.67, 10.6], [1.88, 7.59, 13.7], [-0.0, 6.5, 15.26], [-0.0, 8.67, 16.81], [1.88, 7.59, 19.89], [-0.0, 6.5, 21.45], [-0.0, 8.67, 23.0], [1.88, 7.69, 26.07], [-0.0, 6.49, 27.46], [-0.02, 8.46, 29.3], [2.21, 5.36, 42.91], [0.33, 5.36, 41.08], [2.21, 5.36, 39.15], [0.33, 5.36, 37.22], [2.21, 5.36, 35.28], [0.32, 5.35, 33.32], [2.2, 5.35, 31.46], [-1.54, 9.26, 42.91], [0.33, 9.26, 41.08], [-1.55, 9.26, 39.15], [0.33, 9.26, 37.22], [-1.55, 9.26, 35.29], [0.35, 9.26, 33.37], [-1.55, 9.29, 31.52], [0.33, 7.31, 42.91], [2.21, 7.31, 41.08], [0.33, 7.31, 39.15], [2.21, 7.31, 37.22], [0.33, 7.31, 35.29], [2.2, 7.29, 33.36], [0.33, 7.31, 31.51], [0.33, 3.41, 42.91], [2.21, 3.41, 41.08], [0.33, 3.41, 39.15], [2.21, 3.41, 37.22], [0.33, 3.4, 35.29], [2.2, 3.43, 33.36], [0.33, 3.4, 31.5], [2.21, 1.46, 42.91], [0.33, 1.46, 41.08], [2.21, 1.46, 39.15], [0.33, 1.46, 37.22], [2.21, 1.46, 35.29], [0.35, 1.46, 33.38], [2.21, 1.45, 31.56]], "relaxed_positions_A": [[1.87, 1.08, 7.49], [1.87, 9.75, 9.05], [-0.0, 2.17, 10.6], [1.88, 1.08, 13.7], [0.0, 0.0, 15.26], [0.0, 2.17, 16.81], [1.88, 1.08, 19.89], [0.0, 0.0, 21.45], [0.0, 2.17, 23.0], [1.97, 0.75, 26.97], [1.97, 9.96, 28.94], [0.09, 2.75, 29.29], [-0.0, 4.33, 7.49], [1.87, 3.25, 9.05], [1.88, 5.42, 10.6], [0.0, 4.34, 13.7], [1.88, 3.25, 15.26], [1.88, 5.42, 16.81], [0.0, 4.34, 19.89], [1.88, 3.25, 21.45], [1.88, 5.42, 23.0], [0.1, 4.16, 25.86], [1.97, 3.25, 27.45], [1.99, 5.44, 28.94], [1.87, 7.59, 7.49], [-0.0, 6.5, 9.05], [-0.0, 8.67, 10.6], [1.88, 7.59, 13.7], [0.0, 6.5, 15.26], [0.0, 8.67, 16.81], [1.88, 7.59, 19.89], [0.0, 6.5, 21.45], [0.0, 8.67, 23.0], [1.98, 7.6, 25.96], [0.09, 6.44, 27.22], [0.1, 8.14, 29.28], [2.13, 5.39, 42.93], [0.25, 5.39, 41.1], [2.13, 5.39, 39.17], [0.25, 5.39, 37.24], [2.12, 5.38, 35.32], [0.24, 5.4, 33.36], [2.12, 5.4, 31.46], [-1.62, 9.29, 42.93], [0.25, 9.29, 41.1], [-1.63, 9.29, 39.17], [0.25, 9.29, 37.24], [-1.62, 9.29, 35.32], [0.26, 9.3, 33.39], [-1.64, 9.31, 31.56], [0.26, 7.34, 42.93], [2.13, 7.34, 41.1], [0.25, 7.34, 39.17], [2.13, 7.34, 37.24], [0.25, 7.35, 35.32], [2.12, 7.32, 33.4], [0.25, 7.35, 31.56], [0.26, 3.44, 42.93], [2.13, 3.44, 41.1], [0.25, 3.44, 39.17], [2.13, 3.44, 37.24], [0.25, 3.44, 35.32], [2.13, 3.44, 33.39], [0.25, 3.46, 31.56], [2.13, 1.49, 42.93], [0.25, 1.49, 41.1], [2.13, 1.49, 39.17], [0.25, 1.49, 37.24], [2.13, 1.49, 35.31], [0.25, 1.49, 33.37], [2.13, 1.45, 31.51]], "largest_force_eV_per_A": 0.064}, "notes_on_the_results": {"warnings": ["The joined cell has rearranged, moving an atom of Hf in HfSe₂ by 1.3 Å, and another search could end elsewhere."]}, "run_times": ["structure search with the learned potential PET-MAD and D3 (71 atoms): 104 s on 16 vCPUs (AMD EPYC).", "r²SCAN+rVV10 potentials and edges of a bulk crystal in our DFT code (3 atoms): 3 s on 16 vCPUs (AMD EPYC).", "HSE06 band edges of a bulk crystal in our DFT code (3 atoms): 6 s on 16 vCPUs (AMD EPYC).", "r²SCAN+rVV10 relaxation of a slab in our DFT code, 3 runs (35 to 71 atoms): 27 to 357 s each on 16 vCPUs (Intel Xeon).", "r²SCAN+rVV10 single point of a slab in our DFT code, 3 runs (35 to 71 atoms): 61 to 506 s each on 16 vCPUs (Intel Xeon)."]}